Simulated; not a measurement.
{"formula": "FrRb2Sb", "space_group": "Fm-3m", "property": "effective masses", "method": {"name": "r²SCAN+rVV10 without spin–orbit coupling or phonons, as the bare bands' conductivity masses, averaged over each edge's carriers at 300 K", "program": "The DFT code and BoltzTraP2 26.3.1", "known_error": "In our tests against HSE06 with spin–orbit coupling, r²SCAN's mean masses were 8% off for the electrons of 12 semiconductors and 13% off for the holes of nine, which were mostly too light."}, "notes": ["The distance to the next band is the least at one k-point, among the states within 0.1 eV of the edge.", "Spin–orbit coupling on its heavy atoms can change the masses markedly.", "Spin–orbit coupling splits a degenerate valence top, and in our tests on nine cubic crystals made the holes' density-of-states mass 1.8 times lighter.", "The remaining notes are on the crystal's structure and ground state.", "Nearly all the compounds of Fr from which the hull is built are copies of like elements' compounds, so a missing competing phase is likelier than usual.", "Without spin–orbit coupling, a narrow gap in r²SCAN+rVV10 of a compound of Sb, Te, Hg or Tl can be too wide as well as too narrow.", "With spin–orbit coupling a gap in r²SCAN+rVV10 is usually too narrow, so it needn't be nearer the real one than the gap without."], "structure": {"cell": {"a": 8.884}, "sites": [["Fr", "4a", 0, 0, 0], ["Rb", "8c", 0.25, 0.25, 0.25], ["Sb", "4b", 0.5, 0.5, 0.5]], "relaxed_in": "r²SCAN+rVV10", "starting_structure": "a guess, made by putting other elements into another crystal's structure, with its cell estimated from like compounds, by learned potentials and a fit to DFT's volumes"}, "values": {"electron_mass_mₑ": 0.15, "electron_density_of_states_mass_mₑ": 0.14, "effective_density_of_conduction_states_at_300_K_per_cm3": 1.3e+18, "conduction_bottom_at": "Γ", "distance_to_the_next_conduction_band_eV": 0.91, "hole_mass_mₑ": 1.0, "hole_density_of_states_mass_mₑ": 5.5, "effective_density_of_valence_states_at_300_K_per_cm3": 3.2e+20, "valence_top_at": "X", "distance_to_the_next_valence_band_eV": 0.0}, "ground_state": {"method": "r²SCAN+rVV10", "program": "dft", "energy_above_hull_meV_per_atom": 0, "magnetic_order": "none"}, "notes_on_the_results": {"notes": ["Two bands meet at the valence top, to within 5 meV."]}, "run_times": {"this_property": ["r²SCAN+rVV10 single point with band energies, 4 runs (4 atoms, 4×4×4 k-mesh): from 11 s (bands at 20 k-points) to 32 s (bands at 219 k-points) on 4 vCPUs (Intel Xeon), summing to 84 s.", "r²SCAN+rVV10 single point with band energies, 2 runs (4 atoms, 4×4×4 k-mesh, bands at 320 k-points): 14 s each on 16 vCPUs (Intel Xeon).", "BoltzTraP2, band interpolation and Boltzmann transport (4 atoms, 4 bands, 424 irreducible k-points): 18 s on 4 vCPUs (Intel Xeon).", "Together these used 14 vCPU-minutes."]}}